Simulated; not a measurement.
{"material": "Fm-3m Pb(110) on P6₃22 SrTa₄O₁₁(10-12)", "family": "metals on semiconductors and insulators", "design": {"substrate": "SrTa4O11", "film": "Pb", "fit": 1}, "method": "One abrupt interface between two stoichiometric slabs in vacuum, at 0 K, with the film strained to the substrate. Indices are on the axes of each space group's standard setting. Each crystal was relaxed beforehand in r²SCAN+rVV10 in VASP. The learned potential PET-MAD ranked its faces and endings, and with D3 chose the arrangement, and but for magnetic metals and some other magnets set the film's thinning and inner displacements and each slab's far face, which DFT holds as they are. r²SCAN+rVV10 in our DFT code (PAW, 480 eV, dipole correction) relaxed up to 6 Å on each side of the interface, and the same atoms of each slab alone, for up to three pairs of endings. The values are those of the pair with the highest work of separation less the cost of its two cuts, which is the potential's less what the bare slabs gain in DFT. That pair's bare substrate is then looked up in a table, made once beforehand, of the slabs that this library's calculations relaxed for the same cut of that face. The lowest in the same cell and on the same k-mesh is taken, unless one on another mesh, or in a smaller cell that tiles this one, is clearly lower. Any with more paired anions is passed over. The table's slab is run as it stands, in this cell and on this k-mesh, and here it's 0.21 J/m² lower than the search's own. So the work of separation, the substrate's bare levels and the dipole are that slab's. The bare film is the search's own, and may not be its lowest. The field that carries the joined cell's band edges to the interface is still fitted with the search's own slab. Band edges are those of the unstrained bulk crystals in HSE06, plus any spin–orbit shift, lined up by the atoms' potentials in each slab's middle, and followed to the interface along any field there. The spin–orbit shifts of SrTa₄O₁₁ are from r²SCAN in VASP.", "check_against_measurements": {"summary": "The barriers were compared with published measurements on 249 pairs, whatever face was measured and with a pair's two barriers related by its measured gap, and were 0.45 eV off for electrons and 0.53 for holes (root mean square), with the largest misses on wide gaps. Their differences between two substrates under one metal beat predicting none, though for electrons only narrowly without the gaps of over 5 eV, but those between two metals on one substrate didn't: they were 0.44 eV off against 0.38, though 70% of those measured at 0.2 eV or more had the right sign. The works were compared with those of 62 pairs, mostly from liquid drops on ceramics or glass and then raised by 28% (the median by which the solid metals' calculated surface energies exceed their liquids' measured surface tensions), and were 0.76 J/m² too high on average, most of all on nitrides, SiC and diamond, and their differences were worse than predicting none (1.04 against 0.54 J/m²). The dipole is unchecked. Where two metals' barriers were calculated to differ by 0.65 eV or more, the measured difference was typically a third of that, so a ranking of metals is the calculation's, and may not hold in real contacts. The 25 electron barriers that were calculated at 0.6 eV or less, with 1.5 eV or more for holes, were 0.5 eV too low on average. About a fifth of the library was added after this comparison: most of its magnets, ordered alloys and semimetals, every crystal of over 24 atoms, and those with Pr, Nd or a noble gas. Eleven electron barriers with those metals, seven of them Cr's, were then 0.77 eV off, or 0.43 without Cr on BN, which was 2.2 eV too low. Three more were stopped unfinished.", "properties": {"electron barrier": {"bar": "missed, with an error in a change of substrate of 0.63 eV, against a bar of 0.40 and 1.31 for predicting no change", "least_change_taken_as_resolved": "0.65 eV"}, "hole barrier": {"bar": "missed, with an error in a change of substrate of 0.80 eV, against a bar of 0.40 and 1.71 for predicting no change", "least_change_taken_as_resolved": "0.8 eV"}}, "failed": {"a barrier's change between two metals on one substrate": "an error of 0.44 eV, against a bar of 0.40 and 0.38 for predicting no change", "work of separation": "an error in a change of 1.04 J/m², against a bar of 0.45 and 0.54 for predicting no change"}}, "known_limit": "Against measurements of liquid metals on crystals with a gap, this method's works of separation did worse than predicting no change. They are those of ideal, clean faces, and can be many times the measured ones, above all on diamond, SiC and nitrides.", "warnings": ["Only those faces of SrTa₄O₁₁ that have small cells were tried, so it may have one of lower energy.", "Nothing tests how far the two crystals would react in time, or whether this interface could be grown. Other faces, endings or oxygen contents can give very different values."], "caution": "Some of these results are doubtful; see the notes after them.", "substrate": {"formula": "SrTa4O11", "space_group": "P6_322", "lattice_lengths_A": [6.243, 6.243, 12.349], "face": "(10-12)", "cells_in_the_ending": 1, "outer_planes_before_relaxing": "Ta₂O₂, O₃ at 0.5 Å, O₃ at 0.6 Å, SrTaO at 1.0 Å", "on_the_relaxed_bare_face": "each element's outermost atom lies at a depth of 0.0 Å for O, 0.9 Å for Ta and 1.0 Å for Sr", "hse06_gap_eV": 4.9, "r2scan_rvv10_gap_without_spin_orbit_coupling_eV": 4.09, "spin_orbit_coupling_included": true, "bare_ionisation_energy_eV": 7.74, "bare_electron_affinity_eV": 2.84}, "film": {"formula": "Pb", "space_group": "Fm-3m", "lattice_lengths_A": [4.963, 4.963, 4.963], "face": "(110)", "cells_in_the_ending": 1, "outer_planes_before_relaxing": "Pb, Pb at 1.8 Å", "note": "The lattice lengths are the unstrained crystal's, and the bare levels the strained film's.", "bare_work_function_eV": 3.87}, "fit": "6 cells of Pb(110) on 1 of SrTa₄O₁₁(10-12), with [1-1-2] along [1-210], in 102.5 Å² and 202 atoms; the film is strained by +2.7% and −4.5% in the plane and +1.5% along its normal", "values": {"electron_barrier_eV": 1.19, "hole_barrier_eV": 3.71, "work_of_separation_J_per_m2": 0.55, "shortest_distance_across_A": 2.33, "interface_dipole_eV": -0.15}, "standard_errors": {}, "definitions": {"electron_barrier_eV": "The substrate's conduction edge less the Fermi level.", "hole_barrier_eV": "The Fermi level less the substrate's valence edge.", "work_of_separation_J_per_m2": "The energy to part the interface into two relaxed slabs, with the film still strained.", "shortest_distance_across_A": "The shortest distance between an atom of the substrate and one of the film.", "interface_dipole_eV": "How far joining raises the film's levels against the substrate's, from where a common vacuum level puts them."}, "search": ["the learned potential PET-MAD, with D3's dispersion, relaxed 32 placings of 2 pairs of endings, and has a work of separation of 0.73 J/m² for this one, against its own bare slabs", "SrTa₄O₁₁ ends, before relaxing and in one cell of its face, in Ta₂O₂, O₃ at 0.5 Å, O₃ at 0.6 Å, SrTaO at 1.0 Å"], "other_endings": ["with SrTa₄O₁₁ ending in O, Ta₂O₂ at 1.2 Å, O₅ at 1.7 Å, SrTaO at 2.1 Å (the cut goes through a plane of Ta₂O₄, and leaves it partly filled, with O), the search's own cells rank 0.13 J/m² behind in the same DFT, and that pair was taken no further"], "bonding": "shortest distance across 2.33 Å (Pb–O, the film's atom first); contacts within 1.17 times their covalent radii and 0.7 Å of both atoms' shortest: Pb–O 3.9 per nm² at 2.33–2.47 Å, Pb–Ta 2.9 per nm² at 3.06–3.29 Å", "structure": {"cell_A": [[6.243, 0.0, 0.0], [0.0, 16.414, 0.0], [0.0, 0.0, 44.8]], "symbols": "O O Ta Ta O O O O O O Sr Ta O O Ta Ta O O O O Sr Ta O O O O O O Ta Ta O O O O Ta Ta O O O O O O Sr Ta O O Ta Ta O O O O Sr Ta O O O O O O Ta Ta O O O O Ta Ta O O O O O O Sr Ta O O Ta Ta O O O O Sr Ta O O O O O O Ta Ta O O O O Ta Ta O O O O O O Sr Ta O O Ta Ta O O O O Sr Ta O O O O O O Ta Ta O O O O Ta Ta O O O O O O Sr Ta O O Ta Ta O O O O Sr Ta O O O O O O Ta Ta O O Pb Pb Pb Pb Pb Pb Pb Pb Pb Pb Pb Pb Pb Pb Pb Pb Pb Pb Pb Pb Pb Pb Pb Pb Pb Pb Pb Pb Pb Pb Pb Pb Pb Pb Pb Pb Pb Pb Pb Pb Pb Pb", "substrate_atoms": 160, "positions_from_the_learned_potential_A": [[3.48, 1.71, 6.55], [1.03, 11.88, 6.61], [5.02, 1.0, 7.25], [4.05, 9.01, 7.21], [1.61, 6.62, 6.82], [5.71, 9.68, 6.73], [2.03, 14.91, 7.03], [2.36, 3.91, 7.02], [2.35, 9.58, 6.72], [0.56, 1.55, 6.79], [6.18, 13.76, 7.43], [2.9, 5.62, 7.55], [4.24, 7.16, 7.3], [4.69, 15.64, 7.55], [1.99, 2.21, 7.92], [0.98, 10.57, 7.78], [5.01, 1.68, 8.9], [4.03, 9.75, 8.83], [4.74, 4.76, 8.25], [3.97, 13.29, 8.58], [0.04, 6.83, 8.74], [2.9, 14.95, 8.59], [0.76, 3.15, 9.13], [2.2, 11.39, 9.17], [2.4, 0.55, 8.83], [2.2, 5.76, 9.27], [6.0, 11.71, 8.98], [1.38, 14.05, 9.41], [4.13, 11.64, 9.67], [5.05, 3.55, 9.67], [0.55, 9.14, 9.51], [3.09, 3.08, 9.57], [0.0, 4.9, 10.53], [3.66, 15.1, 10.64], [1.98, 4.39, 10.73], [1.06, 12.63, 10.72], [4.73, 10.39, 11.05], [3.09, 12.42, 11.14], [5.22, 2.35, 11.24], [5.61, 7.36, 11.13], [5.46, 13.04, 11.1], [3.9, 4.78, 11.11], [3.14, 0.95, 11.38], [0.03, 9.23, 11.38], [0.96, 10.96, 11.66], [1.58, 2.97, 11.91], [5.36, 5.73, 12.16], [4.01, 13.94, 12.16], [1.58, 5.73, 12.16], [1.54, 13.94, 12.16], [1.58, 8.48, 12.41], [0.96, 0.5, 12.66], [3.12, 10.43, 12.84], [0.0, 2.22, 12.84], [3.89, 6.61, 13.16], [5.47, 14.81, 13.16], [5.63, 4.07, 13.17], [5.28, 9.19, 13.21], [3.12, 15.44, 13.24], [4.67, 1.2, 13.47], [1.12, 15.21, 13.62], [2.0, 7.0, 13.62], [3.74, 12.72, 13.67], [6.24, 6.59, 13.8], [3.12, 8.42, 14.59], [0.62, 2.3, 14.72], [5.13, 8.02, 14.77], [4.24, 16.22, 14.77], [1.54, 13.82, 14.92], [0.0, 15.99, 15.16], [2.16, 5.83, 15.18], [2.35, 0.2, 15.23], [0.77, 8.41, 15.23], [2.5, 10.95, 15.23], [6.24, 4.59, 15.55], [3.12, 12.8, 15.55], [4.08, 14.52, 15.73], [4.7, 6.54, 15.98], [2.23, 9.29, 16.23], [0.89, 1.08, 16.23], [4.7, 9.29, 16.23], [4.66, 1.08, 16.23], [4.7, 12.04, 16.48], [4.08, 4.06, 16.73], [0.0, 13.99, 16.91], [3.12, 5.78, 16.91], [0.77, 10.17, 17.23], [2.35, 1.96, 17.23], [2.5, 7.63, 17.23], [2.16, 12.75, 17.28], [6.24, 2.59, 17.3], [1.54, 4.76, 17.54], [4.24, 2.36, 17.69], [5.13, 10.57, 17.69], [0.62, 16.28, 17.74], [3.12, 10.16, 17.87], [0.0, 11.99, 18.66], [3.74, 5.86, 18.79], [2.0, 11.58, 18.84], [1.12, 3.37, 18.84], [4.67, 0.97, 18.99], [3.12, 3.14, 19.22], [5.28, 9.39, 19.24], [5.63, 14.51, 19.29], [5.47, 3.77, 19.29], [3.89, 11.97, 19.29], [3.12, 8.15, 19.62], [6.24, 16.36, 19.62], [0.96, 1.67, 19.8], [1.58, 10.1, 20.05], [5.36, 12.85, 20.3], [4.01, 4.65, 20.3], [1.58, 12.85, 20.3], [1.54, 4.65, 20.3], [1.58, 15.61, 20.55], [0.97, 7.63, 20.79], [3.14, 1.2, 20.99], [0.01, 9.38, 20.99], [3.91, 13.77, 21.34], [5.47, 5.54, 21.3], [5.61, 11.21, 21.33], [5.28, 16.31, 21.35], [3.12, 6.16, 21.38], [4.67, 8.34, 21.63], [1.1, 5.95, 21.7], [1.98, 14.17, 21.71], [3.73, 3.46, 21.84], [0.01, 13.68, 21.94], [3.09, 15.53, 22.74], [0.62, 9.45, 22.86], [5.1, 15.05, 22.83], [4.24, 6.94, 22.89], [1.53, 4.54, 23.06], [0.04, 6.72, 23.27], [2.17, 12.85, 23.26], [2.59, 1.68, 23.45], [2.42, 7.39, 23.41], [0.76, 15.5, 23.35], [0.01, 11.7, 23.76], [3.04, 3.6, 23.78], [4.12, 5.23, 23.9], [4.72, 13.65, 24.13], [2.19, 0.04, 24.42], [0.9, 8.23, 24.45], [4.66, 16.38, 24.27], [4.76, 8.15, 24.43], [4.81, 2.85, 24.87], [4.11, 11.34, 25.17], [0.07, 4.85, 25.03], [2.98, 13.0, 24.93], [0.67, 0.82, 25.32], [2.48, 9.06, 25.42], [2.53, 14.79, 25.38], [2.17, 3.62, 25.45], [0.02, 9.77, 25.48], [1.55, 12.16, 25.79], [4.27, 9.53, 25.68], [5.03, 1.18, 25.6], [0.67, 7.02, 25.87], [3.17, 0.88, 26.07], [5.71, 16.13, 38.25], [2.58, 16.12, 36.72], [5.71, 16.13, 34.89], [2.58, 16.12, 33.13], [5.7, 16.15, 31.37], [2.47, 16.05, 29.56], [5.74, 16.04, 28.16], [1.55, 2.45, 38.25], [4.66, 2.44, 36.72], [1.55, 2.45, 34.89], [4.66, 2.44, 33.13], [1.63, 2.43, 31.31], [4.6, 2.43, 29.36], [1.83, 2.33, 27.41], [5.71, 7.92, 38.25], [2.58, 7.91, 36.72], [5.71, 7.92, 34.89], [2.58, 7.91, 33.13], [5.57, 8.08, 31.2], [2.31, 7.83, 29.51], [5.6, 7.51, 27.78], [3.63, 5.18, 38.25], [0.5, 5.18, 36.72], [3.63, 5.18, 34.89], [0.5, 5.18, 33.13], [3.66, 5.23, 31.25], [0.41, 4.98, 29.55], [3.41, 5.18, 27.88], [1.55, 10.65, 38.25], [4.66, 10.65, 36.72], [1.55, 10.65, 34.89], [4.66, 10.65, 33.13], [1.62, 10.61, 31.34], [4.32, 10.38, 28.79], [1.21, 10.59, 27.42], [3.63, 13.39, 38.25], [0.5, 13.38, 36.72], [3.63, 13.39, 34.89], [0.5, 13.38, 33.13], [3.69, 13.33, 31.32], [0.48, 13.17, 29.6], [3.81, 13.5, 28.11]], "relaxed_positions_A": [[3.48, 1.71, 6.55], [1.03, 11.88, 6.61], [5.02, 1.0, 7.25], [4.05, 9.01, 7.21], [1.61, 6.62, 6.82], [5.71, 9.68, 6.73], [2.03, 14.91, 7.03], [2.36, 3.91, 7.02], [2.35, 9.58, 6.72], [0.56, 1.55, 6.79], [6.18, 13.76, 7.43], [2.9, 5.62, 7.55], [4.24, 7.16, 7.3], [4.69, 15.64, 7.55], [1.99, 2.21, 7.92], [0.98, 10.57, 7.78], [5.01, 1.68, 8.9], [4.03, 9.75, 8.83], [4.74, 4.76, 8.25], [3.97, 13.29, 8.58], [0.04, 6.83, 8.74], [2.9, 14.95, 8.59], [0.76, 3.15, 9.13], [2.2, 11.39, 9.17], [2.4, 0.55, 8.83], [2.2, 5.76, 9.27], [6.0, 11.71, 8.98], [1.38, 14.05, 9.41], [4.13, 11.64, 9.67], [5.05, 3.55, 9.67], [0.55, 9.14, 9.51], [3.09, 3.08, 9.57], [0.0, 4.9, 10.53], [3.66, 15.1, 10.64], [1.98, 4.39, 10.73], [1.06, 12.63, 10.72], [4.73, 10.39, 11.05], [3.09, 12.42, 11.14], [5.22, 2.35, 11.24], [5.61, 7.36, 11.13], [5.46, 13.04, 11.1], [3.9, 4.78, 11.11], [3.14, 0.95, 11.38], [0.03, 9.23, 11.38], [0.96, 10.96, 11.66], [1.58, 2.97, 11.91], [5.36, 5.73, 12.16], [4.01, 13.94, 12.16], [1.58, 5.73, 12.16], [1.54, 13.94, 12.16], [1.58, 8.48, 12.41], [0.96, 0.5, 12.66], [3.12, 10.43, 12.84], [0.0, 2.22, 12.84], [3.89, 6.61, 13.16], [5.47, 14.81, 13.16], [5.63, 4.07, 13.17], [5.28, 9.19, 13.21], [3.12, 15.44, 13.24], [4.67, 1.2, 13.47], [1.12, 15.21, 13.62], [2.0, 7.0, 13.62], [3.74, 12.72, 13.67], [6.24, 6.59, 13.8], [3.12, 8.42, 14.59], [0.62, 2.3, 14.72], [5.13, 8.02, 14.77], [4.24, 16.22, 14.77], [1.54, 13.82, 14.92], [0.0, 15.99, 15.16], [2.16, 5.83, 15.18], [2.35, 0.2, 15.23], [0.77, 8.41, 15.23], [2.5, 10.95, 15.23], [6.24, 4.59, 15.55], [3.12, 12.8, 15.55], [4.08, 14.52, 15.73], [4.7, 6.54, 15.98], [2.23, 9.29, 16.23], [0.89, 1.08, 16.23], [4.7, 9.29, 16.23], [4.66, 1.08, 16.23], [4.7, 12.04, 16.48], [4.08, 4.06, 16.73], [0.0, 13.99, 16.91], [3.12, 5.78, 16.91], [0.77, 10.17, 17.23], [2.35, 1.96, 17.23], [2.5, 7.63, 17.23], [2.16, 12.75, 17.28], [6.24, 2.59, 17.3], [1.54, 4.76, 17.54], [4.24, 2.36, 17.69], [5.13, 10.57, 17.69], [0.62, 16.28, 17.74], [3.12, 10.16, 17.87], [0.0, 11.99, 18.66], [3.74, 5.86, 18.79], [2.0, 11.58, 18.84], [1.12, 3.37, 18.84], [4.67, 0.97, 18.99], [3.12, 3.14, 19.22], [5.28, 9.39, 19.24], [5.63, 14.51, 19.29], [5.47, 3.77, 19.29], [3.89, 11.97, 19.29], [3.12, 8.15, 19.62], [6.24, 16.36, 19.62], [0.96, 1.67, 19.8], [1.58, 10.1, 20.05], [5.36, 12.85, 20.3], [4.01, 4.65, 20.3], [1.58, 12.85, 20.3], [1.54, 4.65, 20.3], [1.58, 15.61, 20.55], [0.96, 7.63, 20.79], [3.14, 1.19, 21.01], [0.01, 9.37, 21.01], [3.91, 13.77, 21.34], [5.47, 5.56, 21.29], [5.61, 11.21, 21.32], [5.28, 16.3, 21.33], [3.12, 6.17, 21.36], [4.66, 8.35, 21.63], [1.11, 5.95, 21.73], [1.97, 14.18, 21.74], [3.73, 3.47, 21.82], [0.02, 13.67, 21.93], [3.1, 15.54, 22.73], [0.6, 9.44, 22.86], [5.09, 15.04, 22.83], [4.25, 6.91, 22.88], [1.54, 4.53, 23.05], [0.03, 6.71, 23.27], [2.17, 12.85, 23.26], [2.58, 1.67, 23.45], [2.4, 7.35, 23.37], [0.77, 15.46, 23.32], [0.01, 11.69, 23.79], [3.05, 3.58, 23.79], [4.13, 5.22, 23.88], [4.71, 13.64, 24.1], [2.21, 0.02, 24.43], [0.9, 8.21, 24.45], [4.66, 16.36, 24.26], [4.75, 8.11, 24.43], [4.82, 2.84, 24.8], [4.11, 11.32, 25.18], [0.08, 4.82, 25.03], [2.97, 12.98, 24.95], [0.67, 0.78, 25.3], [2.47, 9.08, 25.33], [2.54, 14.78, 25.37], [2.19, 3.63, 25.44], [-0.0, 9.73, 25.51], [1.54, 12.14, 25.79], [4.26, 9.5, 25.67], [5.03, 1.18, 25.58], [0.71, 7.0, 25.85], [3.18, 0.88, 26.05], [5.73, 16.12, 38.17], [2.61, 16.11, 36.65], [5.73, 16.12, 34.81], [2.61, 16.11, 33.05], [5.77, 16.23, 31.26], [2.52, 16.06, 29.5], [5.76, 15.98, 28.09], [1.57, 2.44, 38.17], [4.69, 2.44, 36.65], [1.57, 2.44, 34.81], [4.69, 2.43, 33.05], [1.7, 2.45, 31.3], [4.61, 2.46, 29.19], [1.77, 2.3, 27.48], [5.73, 7.91, 38.17], [2.61, 7.91, 36.65], [5.73, 7.91, 34.81], [2.61, 7.9, 33.05], [5.62, 8.13, 31.15], [2.3, 7.82, 29.5], [5.65, 7.52, 27.77], [3.65, 5.18, 38.17], [0.53, 5.17, 36.65], [3.65, 5.18, 34.81], [0.53, 5.17, 33.05], [3.73, 5.2, 31.17], [0.45, 5.01, 29.5], [3.42, 5.19, 27.81], [1.57, 10.65, 38.17], [4.69, 10.64, 36.65], [1.57, 10.65, 34.81], [4.69, 10.64, 33.05], [1.73, 10.65, 31.31], [4.34, 10.36, 28.85], [1.24, 10.61, 27.51], [3.65, 13.38, 38.17], [0.53, 13.38, 36.65], [3.65, 13.38, 34.81], [0.53, 13.38, 33.05], [3.75, 13.37, 31.28], [0.52, 13.23, 29.54], [3.78, 13.46, 28.09]], "largest_force_eV_per_A": 0.034}, "notes_on_the_results": {"warnings": ["Alone, the slab of SrTa₄O₁₁ has rearranged, moving an atom of O by 1.9 Å. Its bare levels are that slab's, and the work is measured against it.", "The method joins the film to the table's slab again only where under 0.5 J/m² of work is left, so this joined cell is the search's own, and may not be the lowest. A lower one would have a higher work, and could have another line-up and dipole.", "The comparison with measurements had each search's own bare slabs and joined cell, so it doesn't test a work that is found this way."]}, "run_times": ["structure search with the learned potential PET-MAD and D3 (202 atoms): 636 s on 16 vCPUs (AMD EPYC).", "r²SCAN+rVV10 potentials and edges of a bulk crystal in our DFT code (32 atoms): 9 s on 16 vCPUs (AMD EPYC).", "HSE06 band edges of a bulk crystal in our DFT code (32 atoms): 24 s on 60 vCPUs (AMD EPYC).", "r²SCAN+rVV10 relaxation of a slab in our DFT code, 5 runs (42 to 202 atoms): 56 to 4,315 s each on 16 vCPUs (Intel Xeon).", "r²SCAN+rVV10 single point of a slab in our DFT code, 2 runs (202 atoms): 272 to 436 s each on 60 vCPUs (AMD EPYC, Intel Xeon).", "r²SCAN+rVV10 single point of a slab in our DFT code, 3 runs (42 to 160 atoms): 22 to 431 s each on 16 vCPUs (Intel Xeon).", "r²SCAN+rVV10 single point of the table's slab in our DFT code (160 atoms): 482 s on 16 vCPUs (Intel Xeon).", "HSE06 band edges of SrTa₄O₁₁, at listed points and over the zone, in our DFT code (32 atoms): 130 s on 16 vCPUs (Intel Xeon)."]}